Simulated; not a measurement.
{"material": "Pm-3m ScPd₃(110) on Pnma MoO₃(100)", "family": "metals on semiconductors and insulators", "design": {"substrate": "MoO3", "film": "ScPd3", "fit": 1}, "method": "One abrupt interface between two stoichiometric slabs in vacuum, at 0 K, with the film strained to the substrate. Indices are on the axes of each space group's standard setting. Each crystal was relaxed beforehand in r²SCAN+rVV10 in VASP. The learned potential PET-MAD ranked its faces and endings, and with D3 chose the arrangement, and but for magnetic metals and some other magnets set the film's thinning and inner displacements and each slab's far face, which DFT holds as they are. r²SCAN+rVV10 in our DFT code (PAW, 480 eV, dipole correction) relaxed up to 6 Å on each side of the interface, and the same atoms of each slab alone, for up to three pairs of endings. The values are those of the pair with the highest work of separation less the cost of its two cuts, which is the potential's less what the bare slabs gain in DFT. Band edges are those of the unstrained bulk crystals in HSE06, plus any spin–orbit shift from r²SCAN in VASP, lined up by the atoms' potentials in each slab's middle, and followed to the interface along any field there.", "check_against_measurements": {"summary": "The barriers were compared with published measurements on 249 pairs, whatever face was measured and with a pair's two barriers related by its measured gap, and were 0.45 eV off for electrons and 0.53 for holes (root mean square), with the largest misses on wide gaps. Their differences between two substrates under one metal beat predicting none, though for electrons only narrowly without the gaps of over 5 eV, but those between two metals on one substrate didn't: they were 0.44 eV off against 0.38, though 70% of those measured at 0.2 eV or more had the right sign. The works were compared with those of 62 pairs, mostly from liquid drops on ceramics or glass and then raised by 28% (the median by which the solid metals' calculated surface energies exceed their liquids' measured surface tensions), and were 0.76 J/m² too high on average, most of all on nitrides, SiC and diamond, and their differences were worse than predicting none (1.04 against 0.54 J/m²). The dipole is unchecked. Where two metals' barriers were calculated to differ by 0.65 eV or more, the measured difference was typically a third of that, so a ranking of metals is the calculation's, and may not hold in real contacts. The 25 electron barriers that were calculated at 0.6 eV or less, with 1.5 eV or more for holes, were 0.5 eV too low on average. About a fifth of the library was added after this comparison: most of its magnets, ordered alloys and semimetals, every crystal of over 24 atoms, and those with Pr, Nd or a noble gas. Eleven electron barriers with those metals, seven of them Cr's, were then 0.77 eV off, or 0.43 without Cr on BN, which was 2.2 eV too low. Three more were stopped unfinished.", "properties": {"electron barrier": {"bar": "missed, with an error in a change of substrate of 0.63 eV, against a bar of 0.40 and 1.31 for predicting no change", "least_change_taken_as_resolved": "0.65 eV"}, "hole barrier": {"bar": "missed, with an error in a change of substrate of 0.80 eV, against a bar of 0.40 and 1.71 for predicting no change", "least_change_taken_as_resolved": "0.8 eV"}}, "failed": {"a barrier's change between two metals on one substrate": "an error of 0.44 eV, against a bar of 0.40 and 0.38 for predicting no change", "work of separation": "an error in a change of 1.04 J/m², against a bar of 0.45 and 0.54 for predicting no change"}}, "known_limit": "Against measurements of liquid metals on crystals with a gap, this method's works of separation did worse than predicting no change. They are those of ideal, clean faces, and can be many times the measured ones, above all on diamond, SiC and nitrides.", "warnings": ["Nothing tests how far the two crystals would react in time, or whether this interface could be grown. Other faces, endings or oxygen contents can give very different values."], "caution": "Some of these results are doubtful; see the notes after them.", "substrate": {"formula": "MoO3", "space_group": "Pnma", "lattice_lengths_A": [13.616, 3.687, 3.901], "face": "(100)", "cells_in_the_ending": 1, "outer_planes_before_relaxing": "O, MoO at 1.8 Å, O at 2.2 Å", "on_the_relaxed_bare_face": "each element's outermost atom lies at a depth of 0.0 Å for O and 1.7 Å for Mo", "hse06_gap_eV": 3.2, "r2scan_rvv10_gap_without_spin_orbit_coupling_eV": 2.25, "spin_orbit_coupling_included": true, "bare_ionisation_energy_eV": 9.57, "bare_electron_affinity_eV": 6.37}, "film": {"formula": "ScPd3", "space_group": "Pm-3m", "lattice_lengths_A": [3.966, 3.966, 3.966], "face": "(110)", "cells_in_the_ending": 1, "outer_planes_before_relaxing": "ScPd, Pd₂ at 1.4 Å, ScPd at 2.8 Å", "on_the_relaxed_bare_face": "each element's outermost atom lies at a depth of 0.0 Å for Pd and 0.1 Å for Sc", "note": "The lattice lengths are the unstrained crystal's, and the bare levels the strained film's.", "bare_work_function_eV": 3.76}, "fit": "2 cells of ScPd₃(110) on 3 of MoO₃(100), with [001] along [001], in 43.2 Å² and 112 atoms; the film is strained by −1.4% and −1.6% in the plane and +1.6% along its normal", "values": {"electron_barrier_eV": 0.26, "hole_barrier_eV": 2.95, "work_of_separation_J_per_m2": 2.0, "shortest_distance_across_A": 2.06, "interface_dipole_eV": -2.86}, "standard_errors": {"electron_barrier_eV": 0.2, "hole_barrier_eV": 0.2, "interface_dipole_eV": 0.2}, "definitions": {"electron_barrier_eV": "The substrate's conduction edge less the Fermi level.", "hole_barrier_eV": "The Fermi level less the substrate's valence edge.", "work_of_separation_J_per_m2": "The energy to part the interface into two relaxed slabs, with the film still strained.", "shortest_distance_across_A": "The shortest distance between an atom of the substrate and one of the film.", "interface_dipole_eV": "How far joining raises the film's levels against the substrate's, from where a common vacuum level puts them.", "standard_errors": "Rough allowances for tied endings, a field in a slab, charge in r²SCAN's bands or a semimetal's gap on the k-mesh. They aren't statistical, and leave out the method's own error."}, "search": ["the learned potential PET-MAD, with D3's dispersion, relaxed 30 placings of 3 pairs of endings, and has a work of separation of 2.26 J/m² for this one", "MoO₃ ends, before relaxing and in one cell of its face, in O, MoO at 1.8 Å, O at 2.2 Å", "ScPd₃ ends, before relaxing and in one cell of its face, in ScPd, Pd₂ at 1.4 Å, ScPd at 2.8 Å"], "other_endings": ["in the same DFT with ScPd₃ ending in Pd, ScPd at 1.4 Å, Pd₂ at 2.8 Å (the cut goes through a plane of Pd₂, and leaves it partly filled, with Pd), which ranks 0.55 J/m² behind: electron barrier 0.29 eV, hole barrier 2.92 eV, dipole −2.50 eV and work of separation 1.62 J/m², with a bare work function of 4.15 eV for ScPd₃ and Sc–O nearest across (its joined cell's furthest atom, of Pd, moved 0.59 Å; less sure, for charge in r²SCAN's own bands)", "in the same DFT with ScPd₃ ending in Pd₂, ScPd at 1.4 Å, Pd₂ at 2.8 Å, which ranks 0.80 J/m² behind: electron barrier 0.27 eV, hole barrier 2.93 eV, dipole −2.12 eV and work of separation 1.20 J/m², with a bare work function of 4.51 eV for ScPd₃ and Sc–O nearest across (its joined cell's furthest atom, of O, moved 0.42 Å; less sure, for charge in r²SCAN's own bands)"], "bonding": "shortest distance across 2.06 Å (Sc–O, the film's atom first); contacts within 1.17 times their covalent radii and 0.7 Å of both atoms' shortest: Sc–O 13.9 per nm² at 2.06–2.40 Å, Pd–O 4.6 per nm² at 2.27–2.37 Å", "structure": {"cell_A": [[0.0, 3.901, 0.0], [-11.061, 0.0, 0.0], [0.0, 0.0, 48.0]], "symbols": "O Mo O O O O Mo O O Mo O O O O Mo O O Mo O O O O Mo O O Mo O O O O Mo O O Mo O O O O Mo O O Mo O O O O Mo O O Mo O O O O Mo O O Mo O O O O Mo O O Mo O O O O Mo O Pd Pd Sc Pd Pd Pd Sc Pd Pd Pd Sc Pd Pd Pd Sc Pd Pd Pd Sc Pd Pd Pd Sc Pd Pd Pd Sc Pd Pd Pd Sc Pd Pd Pd Sc Pd Pd Pd Sc Pd", "substrate_atoms": 72, "positions_from_the_learned_potential_A": [[-6.45, 0.11, 7.19], [-6.45, 0.28, 8.85], [-6.46, 2.02, 9.06], [-4.61, 3.89, 9.39], [-6.46, 0.0, 11.22], [-4.61, 1.88, 11.52], [-4.61, 3.61, 11.75], [-4.61, 3.77, 13.42], [-6.45, 1.82, 14.01], [-6.45, 1.65, 15.68], [-6.45, 3.82, 15.9], [-4.61, 1.95, 16.21], [-6.45, 1.95, 18.03], [-4.61, 0.08, 18.34], [-4.61, 2.25, 18.56], [-4.61, 2.08, 20.22], [-6.45, 0.13, 20.82], [-6.44, 0.31, 22.47], [-6.37, 2.06, 22.69], [-4.53, 0.06, 23.23], [-6.52, 0.01, 24.71], [-4.69, 1.94, 25.52], [-4.63, 3.89, 25.34], [-5.26, 3.89, 27.17], [-2.77, 0.11, 7.19], [-2.77, 0.28, 8.85], [-2.77, 2.02, 9.06], [-0.93, 3.89, 9.39], [-2.77, 0.0, 11.22], [-0.93, 1.88, 11.52], [-0.92, 3.61, 11.75], [-0.92, 3.77, 13.42], [-2.77, 1.82, 14.01], [-2.77, 1.65, 15.68], [-2.77, 3.82, 15.9], [-0.92, 1.95, 16.21], [-2.77, 1.95, 18.03], [-0.92, 0.08, 18.34], [-0.92, 2.25, 18.56], [-0.92, 2.08, 20.22], [-2.77, 0.13, 20.82], [-2.76, 0.3, 22.47], [-2.76, 2.06, 22.74], [-0.99, 0.06, 23.24], [-2.76, 3.89, 25.44], [-0.83, 1.94, 25.52], [-0.89, 3.89, 25.33], [-0.25, 3.89, 27.16], [-10.14, 0.11, 7.19], [-10.14, 0.28, 8.85], [-10.14, 2.02, 9.06], [-8.3, 3.89, 9.39], [-10.14, 0.0, 11.22], [-8.3, 1.88, 11.52], [-8.3, 3.61, 11.75], [-8.3, 3.77, 13.42], [-10.14, 1.82, 14.01], [-10.14, 1.65, 15.68], [-10.14, 3.82, 15.9], [-8.3, 1.95, 16.21], [-10.14, 1.95, 18.03], [-8.3, 0.08, 18.34], [-8.3, 2.25, 18.56], [-8.3, 2.08, 20.22], [-10.14, 0.13, 20.82], [-10.15, 0.31, 22.47], [-10.21, 2.06, 22.69], [-8.29, 0.05, 22.94], [-10.06, 0.01, 24.71], [-8.29, 1.89, 25.16], [-8.29, 3.66, 25.24], [-8.28, 3.84, 26.99], [-1.37, 3.85, 40.81], [-4.16, 3.85, 40.81], [-5.52, 1.9, 39.5], [-2.76, 1.9, 39.44], [-4.14, 3.85, 38.04], [-1.37, 3.86, 38.04], [-2.76, 1.9, 36.67], [-5.53, 1.9, 36.64], [-1.38, 3.85, 35.25], [-4.14, 3.85, 35.25], [-5.53, 1.9, 33.83], [-2.76, 1.9, 33.83], [-4.16, 3.85, 32.44], [-1.36, 3.85, 32.44], [-2.76, 1.91, 31.07], [-5.54, 1.9, 30.97], [-1.36, 3.85, 29.64], [-4.16, 3.85, 29.64], [-5.4, 1.93, 27.74], [-2.76, 1.9, 28.41], [-6.9, 3.85, 40.81], [-9.69, 3.85, 40.81], [-11.05, 1.9, 39.5], [-8.29, 1.9, 39.44], [-9.67, 3.85, 38.04], [-6.91, 3.86, 38.04], [-8.29, 1.9, 36.67], [-11.06, 1.9, 36.64], [-6.91, 3.85, 35.25], [-9.67, 3.85, 35.25], [-11.06, 1.9, 33.83], [-8.29, 1.9, 33.83], [-9.68, 3.85, 32.45], [-6.9, 3.85, 32.45], [-8.29, 1.9, 31.03], [-11.04, 1.9, 30.97], [-6.91, 3.85, 29.64], [-9.67, 3.85, 29.64], [-0.13, 1.93, 27.75], [-8.29, 1.9, 28.27]], "relaxed_positions_A": [[-6.45, 0.11, 7.19], [-6.45, 0.28, 8.85], [-6.46, 2.02, 9.06], [-4.61, 3.89, 9.39], [-6.46, 0.0, 11.22], [-4.61, 1.88, 11.52], [-4.61, 3.61, 11.75], [-4.61, 3.77, 13.42], [-6.45, 1.82, 14.01], [-6.45, 1.65, 15.68], [-6.45, 3.82, 15.9], [-4.61, 1.95, 16.21], [-6.45, 1.95, 18.03], [-4.61, 0.08, 18.34], [-4.61, 2.25, 18.56], [-4.61, 2.08, 20.22], [-6.45, 0.13, 20.82], [-6.43, 0.28, 22.48], [-6.37, 2.08, 22.69], [-4.54, 0.13, 23.27], [-6.49, 0.09, 24.75], [-4.7, 2.04, 25.56], [-4.65, 3.99, 25.36], [-5.26, 3.98, 27.19], [-2.77, 0.11, 7.19], [-2.77, 0.28, 8.85], [-2.77, 2.02, 9.06], [-0.93, 3.89, 9.39], [-2.77, 0.0, 11.22], [-0.93, 1.88, 11.52], [-0.92, 3.61, 11.75], [-0.92, 3.77, 13.42], [-2.77, 1.82, 14.01], [-2.77, 1.65, 15.68], [-2.77, 3.82, 15.9], [-0.92, 1.95, 16.21], [-2.77, 1.95, 18.03], [-0.92, 0.08, 18.34], [-0.92, 2.25, 18.56], [-0.92, 2.08, 20.22], [-2.77, 0.13, 20.82], [-2.76, 0.03, 22.48], [-2.77, 2.09, 22.73], [-0.99, 0.13, 23.27], [-2.76, 3.98, 25.32], [-0.83, 2.04, 25.56], [-0.88, 3.99, 25.36], [-0.27, 3.98, 27.19], [-10.14, 0.11, 7.19], [-10.14, 0.28, 8.85], [-10.14, 2.02, 9.06], [-8.3, 3.89, 9.39], [-10.14, 0.0, 11.22], [-8.3, 1.88, 11.52], [-8.3, 3.61, 11.75], [-8.3, 3.77, 13.42], [-10.14, 1.82, 14.01], [-10.14, 1.65, 15.68], [-10.14, 3.82, 15.9], [-8.3, 1.95, 16.21], [-10.14, 1.95, 18.03], [-8.3, 0.08, 18.34], [-8.3, 2.25, 18.56], [-8.3, 2.08, 20.22], [-10.14, 0.13, 20.82], [-10.16, 0.28, 22.48], [-10.22, 2.08, 22.69], [-8.3, 0.14, 22.97], [-10.1, 0.09, 24.75], [-8.3, 2.01, 25.19], [-8.3, 3.82, 25.23], [-8.29, 3.97, 26.99], [-1.37, 3.91, 40.74], [-4.16, 3.91, 40.74], [-5.53, 1.96, 39.43], [-2.76, 1.96, 39.38], [-4.15, 3.91, 37.97], [-1.38, 3.92, 37.97], [-2.76, 1.96, 36.6], [-5.53, 1.96, 36.57], [-1.38, 3.91, 35.18], [-4.15, 3.91, 35.18], [-5.53, 1.96, 33.76], [-2.77, 1.96, 33.76], [-4.16, 3.92, 32.34], [-1.37, 3.92, 32.34], [-2.77, 1.97, 31.02], [-5.53, 1.96, 30.87], [-1.37, 3.91, 29.52], [-4.16, 3.91, 29.52], [-5.45, 2.03, 27.83], [-2.77, 1.96, 28.26], [-6.9, 3.91, 40.74], [-9.69, 3.91, 40.74], [-11.06, 1.96, 39.43], [-8.29, 1.96, 39.38], [-9.68, 3.91, 37.97], [-6.91, 3.92, 37.97], [-8.29, 1.96, 36.6], [-11.06, 1.96, 36.57], [-6.91, 3.91, 35.18], [-9.68, 3.91, 35.18], [-11.06, 1.96, 33.76], [-8.3, 1.96, 33.76], [-9.7, 3.91, 32.36], [-6.89, 3.91, 32.36], [-8.3, 1.96, 31.03], [-11.06, 1.96, 30.87], [-6.93, 3.9, 29.57], [-9.67, 3.9, 29.57], [-0.08, 2.03, 27.83], [-8.3, 1.95, 28.24]], "largest_force_eV_per_A": 0.063}, "notes_on_the_results": {"warnings": ["The Fermi level has reached r²SCAN's own conduction band, whose carriers hold it back, so the barriers are less sure. The edges are read just behind the relaxed atoms."]}, "run_times": ["structure search with the learned potential PET-MAD and D3 (112 atoms): 269 s on 16 vCPUs (AMD EPYC).", "r²SCAN+rVV10 potentials and edges of a bulk crystal in our DFT code (16 atoms): 6 s on 16 vCPUs (AMD EPYC).", "HSE06 band edges of a bulk crystal in our DFT code (16 atoms): 13 s on 16 vCPUs (Intel Xeon).", "r²SCAN+rVV10 relaxation of a slab in our DFT code, 7 runs (40 to 112 atoms): 51 to 1,252 s each on 16 vCPUs (AMD EPYC, Intel Xeon).", "r²SCAN+rVV10 single point of a slab in our DFT code, 7 runs (40 to 112 atoms): 53 to 604 s each on 16 vCPUs (AMD EPYC, Intel Xeon)."]}